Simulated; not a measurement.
{"formula": "Zr2Ni5Rh", "space_group": "Pbam", "property": "magnetic ground state among collinear orders", "method": {"name": "r²SCAN", "program": "dft", "known_error": "On metals of V to Ni other than oxides and halides in our tests, it told rightly whether a magnet has a net moment or is an antiferromagnet in 82 of 96, made strong magnets' net moments 14% too large on average, and gave moments to 13 of 22 that have no magnetic order. Its competing phases and elements may have used any of our builds. Put on one zero, their energies agreed within 0.13 meV per atom in nine of ten, but about one magnetic run in fifty ended in another state."}, "notes": ["The moments are spins alone, and a site's is that within a sphere whose radius is about 0.4 of its atom's shortest bond.", "A label such as Ni1 counts that element's sites, in the structure's order."], "caution": "Some of these results are doubtful; see the notes after them.", "structure": {"cell": {"a": 5.323, "b": 10.63, "c": 3.742}, "sites": [["Zr", "4g", 0.2506, 0.3743, 0], ["Ni", "2b", 0, 0, 0.5], ["Ni", "4g", 0.2438, 0.1282, 0], ["Ni", "4h", 0.0026, 0.7525, 0.5], ["Rh", "2d", 0, 0.5, 0.5]], "relaxed_in": "r²SCAN", "starting_structure": "a guess, made by putting other elements into a known structure and scaling its cell"}, "values": {"magnetic_order": "ferromagnetic", "kind_of_order_is_decided_in_this_method": false, "net_moment_μB_per_formula_unit": 0.28, "magnetisation_T": 0.031, "site_moments_μB": {"Ni1": 0.07, "Ni2": 0.07, "Ni3": 0.07, "Rh": 0.05}, "spin_polarisation_at_fermi_level_percent": -40, "list_of_orders": [{"order": "parallel spins", "energy_meV_per_magnetic_atom": 0}, {"order": "no moments", "energy_meV_per_magnetic_atom": 0.3}]}, "ground_state": {"method": "r²SCAN", "program": "dft", "energy_above_hull_meV_per_atom": 10}, "notes_on_the_results": {"notes": ["By their coarse meshes of k-points, the list's energies can be several meV off.", "The polarisation is averaged over about 0.1 eV, and is negative since it favours the minority spin.", "The magnetic order is undecided, since no order with opposed spins was tried. The values are for parallel spins. DFT often gives a metal weak moments that the real one lacks, so this one's may not be real.", "This is the lowest state found from two collinear starts. The list's distances and energies, per Ni or Rh atom, are from rougher runs with fewer k-points, on the structure relaxed from parallel spins. With the full k-points, and relaxed only where that promised a gain, the best other state lies 0.3 meV per Ni or Rh atom higher."]}}